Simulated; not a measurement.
{"formula": "LaGdO3", "space_group": "Pnma", "property": "lattice thermal conductivity", "of": {"temperature_K": 300}, "method": {"name": "harmonic phonons by finite displacements in r²SCAN", "program": "Our DFT code for the forces and phonopy 4.13 for the interpolation, with our own scripts for the force constants and sums", "known_error": "In our tests of r²SCAN, 11 of 136 crystals with a measured structure had an imaginary mode, and in 7 crystals whose lowest mode was at 20i to 73i cm⁻¹, VASP's lay within 9 cm⁻¹ of it."}, "notes": ["Wavevectors q are in the reciprocal axes of the conventional cell.", "The remaining notes are on the crystal's structure and ground state.", "The gap in r²SCAN is typically 20 to 30% too narrow, by our tests.", "r²SCAN can choose the wrong magnetic order, or give one to a crystal that really has none."], "caution": "The crystal's structure or ground state is in some doubt; see the notes after the results.", "structure": {"cell": {"a": 6.151, "b": 8.641, "c": 5.938}, "sites": [["La", "4c", 0.0491, 0.25, 0.484], ["Gd", "4a", 0, 0, 0], ["O", "4c", 0.4336, 0.25, 0.6365], ["O", "8d", 0.1914, 0.5727, 0.6894]], "relaxed_in": "r²SCAN", "starting_structure": "a guess, made by putting other elements into another crystal's structure, and relaxing or resizing it with learned potentials"}, "values": {"conductivity_W_per_m_K": null}, "ground_state": {"method": "r²SCAN", "program": "our DFT code", "energy_above_hull_meV_per_atom": 36, "magnetic_order": "antiferromagnetic", "kind_of_order_is_decided_in_this_method": false}, "notes_on_the_results": {"notes": ["No conductivity was calculated, since the Boltzmann equation needs every phonon to be real.", "There are imaginary modes at 3 of the 8 wavevectors that were calculated. The lowest calculated mode is 45i cm⁻¹ at q = (1/2, 0, 1/2). It has 53% of its kinetic energy on La, 32% on O and 15% on Gd, and moves the atoms mostly along b. O moves furthest. So the crystal would distort at 0 K, unless zero-point motion prevents it. Heat can make such a structure stable, which harmonic phonons can't show.", "The remaining notes are on the crystal's structure and ground state.", "Another structure of this formula, one built by analogy with a form of GdErO₃, in space group C2, lies 19 meV per atom below the crystal.", "The magnetic order is undecided, since the lowest states are too close to rank with confidence.", "The gap depends on the order: in r²SCAN and on the same k-points, another state, with a net moment of 3.5 μB per formula unit, has a gap that is 0.27 eV narrower."]}, "run_times": {"this_property": ["Our DFT code, r²SCAN single point (20 atoms, 32 k-points, spin-polarised): 39 s on 4 vCPUs (AMD EPYC).", "Our DFT code, r²SCAN single point, 80 runs (spin-polarised): from 19 s (20 atoms, 32 k-points) to 61 s (40 atoms, 16 k-points) on 16 vCPUs (AMD EPYC), summing to 55 min.", "Our DFT code, PBEsol single point (20 atoms, 36 k-points, spin-polarised): 13 s on 4 vCPUs (AMD EPYC).", "Our DFT code, PBEsol single point (20 atoms, 144 k-points, spin-polarised): 21 s on 16 vCPUs (AMD EPYC).", "Our DFT code, PBEsol relaxation (20 atoms, 36 k-points, spin-polarised, 8 steps): 15 s on 16 vCPUs (AMD EPYC).", "Our DFT code, PBEsol single point with band energies, 3 runs (20 atoms, 144 k-points, spin-polarised): from 20 s (bands at 15 k-points) to 41 s (bands at 96 k-points) on 16 vCPUs (AMD EPYC), summing to 92 s.", "Our DFT code, PBEsol DFPT permittivity and Born charges with their ground state (20 atoms, 36 k-points, 144-point k-mesh for the field's response in a reduced basis, spin-polarised): 4.7 min on 16 vCPUs (AMD EPYC).", "phonopy, phonon spectrum and thermal properties from given force constants (20 atoms): 9 s on 4 vCPUs (Intel Xeon).", "phonopy, phonon density of states from given force constants (20 atoms): 2 s on 4 vCPUs (Intel Xeon).", "Together these used 17 vCPU-hours."]}}